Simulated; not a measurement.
{"formula": "Ba3Tm2OsO9", "space_group": "P-3m1", "property": "magnetic ground state among collinear orders", "method": {"name": "r²SCAN", "program": "our DFT code", "known_error": "On oxides and halides that come out as metals without a U in our tests, it told rightly whether a magnet has a net moment or is an antiferromagnet in 25 of 44, and gave moments to 32 of 38 that have no magnetic order. Its competing phases and elements may have used any of our builds. Put on one zero, their energies agreed within 0.13 meV per atom in nine of ten, but about one magnetic run in fifty ended in another state."}, "notes": ["The moments are spins alone, and a site's is that within a sphere whose radius is about 0.4 of its atom's shortest bond. That holds only a third to three quarters of a 4d or 5d ion's spin.", "A label such as O2 counts that element's sites, in the structure's order.", "The values with spin–orbit coupling rest on a further run, with no atom moved and the spins started along c. All the others leave it out. That run, and the one without it on the same k-points, are VASP's in r²SCAN, since our DFT code can't add it with our PAW files that hold 4f electrons in the core. VASP's hold them there too.", "The polarisation is averaged over about 0.1 eV.", "Tm is calculated as trivalent, with its 4f electrons held in the core, so their moment and levels are left out. Its PAW file is pslibrary's, regenerated with an added f projector that was set by agreement with VASP.", "Without a U, r²SCAN can turn an insulating oxide or halide with moments into a metal.", "The ground state's values with spin–orbit coupling are our DFT code's without it, plus the changes that VASP finds in r²SCAN, since our DFT code can't add it with our PAW files that hold 4f electrons in the core.", "The magnetic orders were compared without spin–orbit coupling, which is strong on Os, and can change which is lowest.", "r²SCAN can give a metal moments that are too large, or that the real one lacks, and can choose the wrong order."], "caution": "Some of these results are doubtful; see the notes after them.", "values": {"magnetic_order_without_4f_moments": "ferromagnetic", "kind_of_order_is_decided_in_this_method": false, "net_moment_without_4f_moments_μB_per_formula_unit": 2.0, "magnetisation_without_4f_moments_T": 0.1, "site_moments_without_4f_moments_μB": {"Os": 0.9, "O2": 0.07}, "spin_polarisation_at_fermi_level_percent_without_4f_moments": 100, "whole_band_gap_of_the_insulating_spin_eV": 1.65, "with_spin_orbit": {"sizes_of_spin_moments_without_4f_moments_μB": {"Os": 0.84}, "net_spin_moment_without_4f_moments_μB_per_formula_unit": 1.89}, "without_it_on_the_same_k_points": {"sizes_of_spin_moments_without_4f_moments_μB": {"Os": 0.9}, "net_spin_moment_without_4f_moments_μB_per_formula_unit": 2.0}, "list_of_orders": [{"order": "parallel spins", "energy_meV_per_magnetic_atom": 0}, {"order": "spins opposed in none of the Os–Os pairs at 5.96 Å and all at 7.28 Å", "energy_meV_per_magnetic_atom": 1.9}, {"order": "spins opposed in 1/3 of the Os–Os pairs at 5.96 Å and none at 7.28 Å", "energy_meV_per_magnetic_atom": 17.8}, {"order": "spins opposed in 2/3 of the Os–Os pairs at 5.96 Å and none at 7.28 Å", "energy_meV_per_magnetic_atom": 27}]}, "structure": {"cell": {"a": 5.961, "c": 7.282}, "sites": [["Ba", "1a", 0, 0, 0], ["Ba", "2d", "1/3", "2/3", 0.3179], ["Tm", "2d", "1/3", "2/3", 0.8309], ["Os", "1b", 0, 0, 0.5], ["O", "3e", 0.5, 0, 0], ["O", "6i", 0.1535, 0.8465, 0.6503]], "relaxed_in": "r²SCAN", "starting_structure": "a guess, made by putting other elements into another crystal's structure, and relaxing or resizing it with learned potentials"}, "ground_state": {"method": "r²SCAN", "program": "our DFT code", "energy_above_hull_meV_per_atom": 0}, "notes_on_the_results": {"notes": ["By their coarse meshes of k-points, the list's energies can be several meV off.", "The magnetic order is undecided, since the lowest states are too close to rank with confidence. One of them has opposed spins and no net moment, and the values are for another.", "This is the lowest state found from eight collinear starts. The list's distances and energies, per Os, are from rougher runs with fewer k-points, on the structure relaxed from parallel spins. With the full k-points, and relaxed only where that promised a gain, the best other state lies 1.8 meV per Os higher. The list leaves out further states, from +29 up.", "The Os ions lie on a symmetry axis and, by a rough count from the net moment, may have their d level partly filled. Uniform strains that split it led to no clearly lower state, but no run started from a Jahn–Teller distortion that alternates from ion to ion. So r²SCAN could have missed a gap that needs such a distortion, or an order of the orbitals or charges.", "The ground state's Fermi level lies about 0.5 eV above a gap of about 0.4 eV, with 2 electrons between them for every 15 atoms, and about 0.2 eV below a gap of about 0.5 eV, with 1 hole between them for every 15 atoms. It is a half-metal, with its gap in the minority spin.", "Spin–orbit coupling takes the ground state's density of states at the Fermi level from 0.38 to 0.19 per eV per atom."]}}